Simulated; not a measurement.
{"series": "Adsorption of compounds of Al on bare amorphous InGaZnO₄", "what_changes": "the ligands", "about": "These values are gathered from the members' own records, and the series may have further members that aren't given here. A pair of members is compared in the methods that have both. The methods disagree on it if two put it in opposite orders, each by more than any stated margin, and it's otherwise too close to tell if one is within that margin. Signs are counted likewise. A percentage is null where the mean size is within the margin. Agreement between methods doesn't show that they're right.", "quantities": [{"quantity": "adsorption energy, in eV", "methods_and_checks": ["Plane-wave PAW DFT, with one adsorbate in a periodic slab's cell. A learned potential proposed the poses, r²SCAN+rVV10 relaxed the best, and the other functionals took its lowest structure, which they relaxed again on metals and left as it was elsewhere, so another form may be lower in them. Each value is for the lowest structure found in which the adsorbate stays whole, counted from the clean slab and the free adsorbate, and is negative for binding. A member that reacted in every start, or in effect in its lowest structure, is missing. Reactions weren't searched for and no barrier was calculated, so a member with no remark on a lower product may be only metastable too. Members can also differ in their cell, as each one's coverage shows, and unlike surfaces in their slab's thickness and in how fully they're ended."], "members": [{"member": "AlCl3", "note": "0.9 per nm²; Al bonded to the surface's O at 1.82 Å; counted from the monomer, though its vapour can be largely dimers; its class is unchecked against measurements", "r²SCAN+rVV10": -3.91, "rev-vdW-DF2": -3.36, "RPBE-D3": -3.04, "HSE06-D3": -3.99, "ωB97M-V": -3.98}, {"member": "AlMe2Cl", "note": "0.9 per nm²; Al bonded to the surface's O at 1.82 Å; counted from the monomer, though its vapour can be largely dimers; the search also met a lower product of a reaction, at -3.76 eV in r²SCAN+rVV10; its class is unchecked against measurements", "r²SCAN+rVV10": -3.03, "rev-vdW-DF2": -2.66, "RPBE-D3": -2.54, "HSE06-D3": -3.08, "ωB97M-V": -3.05}, {"member": "AlMe3", "note": "0.9 per nm²; Al bonded to the surface's O at 1.80 Å; counted from the monomer, though its vapour can be largely dimers; the search also met a lower product of a reaction, at -3.76 eV in r²SCAN+rVV10; its class is unchecked against measurements", "r²SCAN+rVV10": -2.5, "rev-vdW-DF2": -2.03, "RPBE-D3": -1.92, "HSE06-D3": -2.44, "ωB97M-V": -2.43}, {"member": "AlMe2(OiPr)", "note": "0.9 per nm²; Al bonded to the surface's O at 1.83 Å; counted from the monomer, though its vapour can be largely dimers; its class is unchecked against measurements", "r²SCAN+rVV10": -3.4, "rev-vdW-DF2": -2.93, "RPBE-D3": -2.94, "HSE06-D3": -3.41, "ωB97M-V": -3.42}, {"member": "AlEt3", "note": "0.9 per nm²; Al bonded to the surface's O at 1.82 Å; counted from the monomer, though its vapour can be largely dimers; the search also met a lower product of a reaction, at -4.35 eV in r²SCAN+rVV10; its class is unchecked against measurements", "r²SCAN+rVV10": -2.79, "rev-vdW-DF2": -2.2, "RPBE-D3": -2.25, "HSE06-D3": -2.75, "ωB97M-V": -2.77}], "agreement": {"margin": 0.05, "all methods": {"on_each_member's_sign": {"agree": 5, "disagree": 0}, "on_each_pair's_order": {"agree": 10, "disagree": 0}}, "rev-vdW-DF2 against r²SCAN+rVV10": {"on_each_member's_sign": {"agree": 5, "disagree": 0}, "on_each_pair's_order": {"agree": 10, "disagree": 0}, "mean_difference": 0.49, "mean_absolute_difference_as_percent_of_the_mean_size": 15.7, "mean_absolute_difference_in_changes_between_members_as_percent_of_their_mean_size": 15.2}, "RPBE-D3 against r²SCAN+rVV10": {"on_each_member's_sign": {"agree": 5, "disagree": 0}, "on_each_pair's_order": {"agree": 10, "disagree": 0}, "mean_difference": 0.588, "mean_absolute_difference_as_percent_of_the_mean_size": 18.8, "mean_absolute_difference_in_changes_between_members_as_percent_of_their_mean_size": 26.5}, "HSE06-D3 against r²SCAN+rVV10": {"on_each_member's_sign": {"agree": 5, "disagree": 0}, "on_each_pair's_order": {"agree": 10, "disagree": 0}, "mean_difference": -0.008, "mean_absolute_difference_as_percent_of_the_mean_size": 1.5, "mean_absolute_difference_in_changes_between_members_as_percent_of_their_mean_size": 10.8}, "ωB97M-V against r²SCAN+rVV10": {"on_each_member's_sign": {"agree": 5, "disagree": 0}, "on_each_pair's_order": {"agree": 10, "disagree": 0}, "mean_difference": -0.004, "mean_absolute_difference_as_percent_of_the_mean_size": 1.3, "mean_absolute_difference_in_changes_between_members_as_percent_of_their_mean_size": 9.3}}}]}